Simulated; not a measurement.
{"material": "Pa-3 PtP₂(100) on P-43m Cu₃NbS₄(100)", "family": "junctions of semiconductors and insulators", "design": {"substrate": "Cu3NbS4", "film": "PtP2", "fit": 1}, "method": "One abrupt interface between two stoichiometric slabs in vacuum, at 0 K, with the film strained to the substrate. Indices are on the axes of each space group's standard setting. Each crystal was relaxed beforehand in r²SCAN+rVV10 in VASP. The learned potential PET-MAD ranked its faces and endings, and with D3 chose the arrangement, and but for magnetic metals and some other magnets set the film's thinning and inner displacements and each slab's far face, which DFT holds as they are. r²SCAN+rVV10 in our DFT code (PAW, 480 eV, dipole correction) relaxed up to 6 Å on each side of the interface, and the same atoms of each slab alone, for up to three pairs of endings. The values are those of the pair with the highest work of separation less the cost of its two cuts, which is the potential's less what the bare slabs gain in DFT. That pair's bare substrate is then looked up in a table, made once beforehand, of the slabs that this library's calculations relaxed for the same cut of that face. The lowest in the same cell and on the same k-mesh is taken, unless one on another mesh, or in a smaller cell that tiles this one, is clearly lower. Any with more paired anions is passed over. The table's slab is run as it stands, in this cell and on this k-mesh, and here it's 0.27 J/m² lower than the search's own. So the work of separation, the substrate's bare levels and the dipole are that slab's. The bare film is the search's own, and may not be its lowest. The field that carries the joined cell's band edges to the interface is still fitted with the search's own slab. Band edges are those of the unstrained bulk crystals in HSE06, plus any spin–orbit shift, lined up by the atoms' potentials in each slab's middle, and followed to the interface along any field there. The spin–orbit shifts of PtP₂ are HSE06's own, on that build. They're how far the whole zone's edges move, against the mean potential, when the coupling is turned on. The spin–orbit shifts of Cu₃NbS₄ are from r²SCAN in VASP.", "check_against_measurements": {"summary": "The valence offsets were compared with published measurements on 103 pairs, whatever face was measured, and the conduction offsets on 40, many of them derived from measured gaps. They were 0.91 and 0.93 eV off (root mean square). Half of the valence offsets were within 0.38 eV, but 19 missed by over 1 eV, and the worst by 3.9 eV. Sorted afterwards, those with a face that is said to be made neutral by a partly filled plane, or with a warning of a field, did no better than predicting no change, and those with a gap of over 6 eV were about 1.2 eV off. The work and the dipole are unchecked. About a fifth of the library was added after this comparison: most of its magnets, ordered alloys and semimetals, every crystal of over 24 atoms, and those with Pr, Nd or a noble gas.", "properties": {"valence offset": {"bar": "missed, with a mean error in a change of 0.92 eV, against a bar of 0.35 and 1.76 for predicting no change", "least_change_taken_as_resolved": "0.95 eV"}, "conduction offset": {"bar": "missed, with a mean error in a change of 0.70 eV, against a bar of 0.35 and 1.42 for predicting no change", "least_change_taken_as_resolved": "0.95 eV"}}}, "warnings": ["Nothing tests how far the two crystals would react in time, or whether this interface could be grown. Other faces, endings or oxygen contents can give very different values."], "caution": "Some of these results are doubtful; see the notes after them.", "substrate": {"formula": "Cu3NbS4", "space_group": "P-43m", "lattice_lengths_A": [5.448, 5.448, 5.448], "face": "(100)", "cells_in_the_ending": 2, "outer_planes_before_relaxing": "Cu, S₄ at 1.4 Å, Cu₄Nb₂ at 2.7 Å", "on_the_relaxed_bare_face": "each element's outermost atom lies at a depth of 0.0 Å for S, 1.2 Å for Nb and 1.3 Å for Cu", "hse06_gap_eV": 2.58, "r2scan_rvv10_gap_without_spin_orbit_coupling_eV": 1.81, "spin_orbit_coupling_included": true, "bare_ionisation_energy_eV": 6.72, "bare_electron_affinity_eV": 4.14}, "film": {"formula": "PtP2", "space_group": "Pa-3", "lattice_lengths_A": [5.713, 5.713, 5.713], "face": "(100)", "cells_in_the_ending": 1, "outer_planes_before_relaxing": "P₂, Pt₂ at 0.6 Å, P₂ at 1.3 Å, P₂ at 2.9 Å", "on_the_relaxed_bare_face": "each element's outermost atom lies at a depth of 0.0 Å for P and 0.9 Å for Pt", "note": "The lattice lengths are the unstrained crystal's, and the bare levels the strained film's.", "hse06_gap_eV": 1.72, "r2scan_rvv10_gap_without_spin_orbit_coupling_eV": 1.41, "spin_orbit_coupling_included": true, "bare_ionisation_energy_eV": 6.25, "bare_electron_affinity_eV": 4.52}, "fit": "2 cells of PtP₂(100) on 2 of Cu₃NbS₄(100), with [01-1] along [011], in 59.4 Å² and 160 atoms; the film is strained by −4.6% and −4.6% in the plane and +2.1% along its normal", "values": {"valence_offset_eV": 0.47, "conduction_offset_eV": -0.38, "work_of_separation_J_per_m2": 0.71, "shortest_distance_across_A": 2.48, "interface_dipole_eV": -0.0, "alignment": "straddling (type I), with the lower conduction edge in PtP₂ and the higher valence edge in PtP₂"}, "standard_errors": {}, "definitions": {"valence_offset_eV": "The film's valence edge less the substrate's.", "conduction_offset_eV": "The film's conduction edge less the substrate's.", "work_of_separation_J_per_m2": "The energy to part the interface into two relaxed slabs, with the film still strained.", "shortest_distance_across_A": "The shortest distance between an atom of the substrate and one of the film.", "interface_dipole_eV": "How far joining raises the film's levels against the substrate's, from where a common vacuum level puts them."}, "search": ["the learned potential PET-MAD, with D3's dispersion, relaxed 32 placings, and has a work of separation of 1.08 J/m² for this one, against its own bare slabs", "Cu₃NbS₄(100) is made neutral by a partly filled outer plane, and ends, before relaxing and in 2 cells of its face, in Cu, S₄ at 1.4 Å, Cu₄Nb₂ at 2.7 Å", "PtP₂ ends, before relaxing and in one cell of its face, in P₂, Pt₂ at 0.6 Å, P₂ at 1.3 Å, P₂ at 2.9 Å"], "other_endings": [], "bonding": "shortest distance across 2.48 Å (P–Cu, the film's atom first); contacts within 1.17 times their covalent radii and 0.7 Å of both atoms' shortest: P–Cu 5.1 per nm² at 2.48–2.59 Å, Pt–Cu 3.4 per nm² at 2.63–2.84 Å", "structure": {"cell_A": [[5.448, 5.448, 0.0], [-5.448, 5.448, 0.0], [0.0, 0.0, 57.6]], "symbols": "Cu S S S S Cu Cu Nb Cu Cu Nb S S S S Cu Cu S S S S Cu Cu Nb Cu Cu Nb S S S S Cu Cu S S S S Cu Cu Nb Cu Cu Nb S S S S Cu Cu S S S S Cu Cu Nb Cu Cu Nb S S S S Cu P P Pt Pt P P P P Pt Pt P P P P Pt Pt P P P P Pt Pt P P P P Pt Pt P P P P Pt Pt P P P P Pt Pt P P P P Pt Pt P P P P Pt Pt P P P P Pt Pt P P P P Pt Pt P P P P Pt Pt P P P P Pt Pt P P P P Pt Pt P P P P Pt Pt P P P P Pt Pt P P", "substrate_atoms": 64, "positions_from_the_learned_potential_A": [[2.72, 2.73, 6.74], [-1.37, 9.52, 7.9], [1.38, 1.38, 7.9], [-1.33, 4.11, 7.91], [1.34, 6.79, 7.9], [0.01, 8.11, 9.24], [2.66, 5.45, 9.23], [-2.72, 8.17, 9.27], [0.0, 2.78, 9.23], [-2.66, 5.45, 9.23], [-2.72, 2.73, 9.09], [1.39, 4.05, 10.59], [-1.39, 6.84, 10.59], [1.41, 9.49, 10.49], [4.04, 6.85, 10.49], [2.72, 2.72, 11.96], [-2.72, 2.72, 11.88], [-1.39, 9.51, 13.31], [1.39, 1.39, 13.31], [-1.39, 4.06, 13.31], [1.39, 6.84, 13.31], [0.0, 8.17, 14.64], [2.72, 5.45, 14.64], [2.72, 2.72, 14.64], [0.0, 2.72, 14.64], [-2.72, 5.45, 14.64], [2.72, 8.17, 14.64], [1.39, 4.06, 15.98], [-1.39, 6.84, 15.98], [-4.06, 4.06, 15.98], [-1.39, 1.39, 15.98], [2.72, 2.72, 17.37], [2.72, 8.17, 17.37], [-1.39, 9.51, 18.76], [1.39, 1.39, 18.76], [-1.39, 4.06, 18.76], [1.39, 6.84, 18.76], [0.0, 8.17, 20.09], [2.72, 5.45, 20.09], [2.72, 2.72, 20.09], [0.0, 2.72, 20.09], [-2.72, 5.45, 20.09], [2.72, 8.17, 20.09], [1.39, 4.06, 21.42], [-1.39, 6.84, 21.42], [-4.06, 4.06, 21.42], [-1.39, 1.39, 21.42], [2.72, 2.74, 22.87], [2.72, 8.15, 22.75], [3.97, 4.07, 24.3], [-4.01, 6.88, 24.28], [-1.35, 4.07, 24.09], [1.39, 6.78, 24.12], [-0.02, 8.1, 25.4], [2.63, 5.45, 25.64], [-2.72, 8.17, 25.72], [0.0, 2.8, 25.49], [-2.58, 5.48, 25.47], [-2.73, 2.74, 25.39], [1.28, 4.05, 26.95], [-1.26, 6.8, 26.89], [1.31, 9.57, 26.59], [-1.4, 1.48, 26.79], [-2.88, 2.91, 28.04], [1.48, 8.93, 50.86], [-1.24, 7.38, 50.86], [0.85, 1.37, 50.03], [3.58, 4.03, 50.03], [0.3, 10.07, 49.48], [-2.43, 6.23, 49.48], [-2.44, 3.48, 47.87], [0.29, 7.37, 47.86], [3.6, 6.79, 47.18], [0.88, 9.51, 47.18], [4.2, 4.65, 46.52], [-3.97, 6.2, 46.52], [1.48, 8.93, 44.96], [-1.25, 7.37, 44.95], [0.89, 1.34, 44.28], [3.62, 4.06, 44.28], [0.31, 10.09, 43.61], [-2.41, 6.2, 43.6], [-2.42, 3.48, 42.04], [0.31, 7.37, 42.04], [3.62, 6.78, 41.36], [0.89, 9.51, 41.37], [4.2, 4.64, 40.69], [-3.97, 6.21, 40.69], [1.48, 8.93, 39.13], [-1.25, 7.37, 39.12], [0.89, 1.34, 38.45], [3.62, 4.06, 38.45], [0.31, 10.09, 37.78], [-2.41, 6.2, 37.78], [-2.42, 3.48, 36.21], [0.31, 7.37, 36.21], [3.62, 6.78, 35.53], [0.89, 9.51, 35.54], [4.2, 4.64, 34.86], [-3.97, 6.21, 34.86], [1.47, 8.92, 33.31], [-1.26, 7.37, 33.28], [0.89, 1.34, 32.62], [3.6, 4.06, 32.63], [0.28, 10.1, 31.97], [-2.44, 6.21, 31.92], [-2.44, 3.48, 30.46], [0.26, 7.36, 30.4], [3.58, 6.75, 29.85], [0.86, 9.53, 29.84], [4.2, 4.64, 28.96], [-4.01, 6.2, 28.94], [1.48, 3.48, 50.86], [-1.24, 1.93, 50.86], [0.85, 6.82, 50.03], [-1.87, 4.03, 50.03], [0.3, 4.62, 49.48], [3.02, 6.23, 49.48], [3.01, 3.48, 47.87], [0.29, 1.92, 47.86], [-1.84, 6.79, 47.18], [0.88, 4.06, 47.18], [-1.25, 4.65, 46.52], [1.47, 6.2, 46.52], [1.48, 3.48, 44.96], [-1.25, 1.92, 44.95], [0.89, 6.78, 44.28], [-1.83, 4.06, 44.28], [0.31, 4.64, 43.61], [3.03, 6.2, 43.6], [3.03, 3.48, 42.04], [0.31, 1.92, 42.04], [-1.83, 6.78, 41.36], [0.89, 4.06, 41.37], [-1.25, 4.64, 40.69], [1.48, 6.21, 40.69], [1.48, 3.48, 39.13], [-1.25, 1.92, 39.12], [0.89, 6.78, 38.45], [-1.83, 4.06, 38.45], [0.31, 4.64, 37.78], [3.03, 6.2, 37.78], [3.03, 3.48, 36.21], [0.31, 1.92, 36.21], [-1.83, 6.78, 35.53], [0.89, 4.06, 35.54], [-1.25, 4.64, 34.86], [1.48, 6.21, 34.86], [1.47, 3.48, 33.28], [-1.24, 1.93, 33.31], [0.88, 6.78, 32.63], [-1.83, 4.07, 32.65], [0.3, 4.64, 31.9], [3.02, 6.19, 31.98], [3.02, 3.49, 30.32], [0.31, 1.91, 30.33], [-1.89, 6.74, 29.72], [0.85, 4.1, 29.69], [-1.34, 4.55, 28.99], [1.45, 6.32, 29.01]], "relaxed_positions_A": [[2.72, 2.73, 6.74], [-1.37, 9.52, 7.9], [1.38, 1.38, 7.9], [-1.33, 4.11, 7.91], [1.34, 6.79, 7.9], [0.01, 8.11, 9.24], [2.66, 5.45, 9.23], [-2.72, 8.17, 9.27], [0.0, 2.78, 9.23], [-2.66, 5.45, 9.23], [-2.72, 2.73, 9.09], [1.39, 4.05, 10.59], [-1.39, 6.84, 10.59], [1.41, 9.49, 10.49], [4.04, 6.85, 10.49], [2.72, 2.72, 11.96], [-2.72, 2.72, 11.88], [-1.39, 9.51, 13.31], [1.39, 1.39, 13.31], [-1.39, 4.06, 13.31], [1.39, 6.84, 13.31], [0.0, 8.17, 14.64], [2.72, 5.45, 14.64], [2.72, 2.72, 14.64], [0.0, 2.72, 14.64], [-2.72, 5.45, 14.64], [2.72, 8.17, 14.64], [1.39, 4.06, 15.98], [-1.39, 6.84, 15.98], [-4.06, 4.06, 15.98], [-1.39, 1.39, 15.98], [2.72, 2.72, 17.37], [2.72, 8.17, 17.37], [-1.39, 9.51, 18.76], [1.39, 1.39, 18.76], [-1.39, 4.06, 18.76], [1.39, 6.84, 18.76], [0.0, 8.17, 20.09], [2.72, 5.45, 20.09], [2.72, 2.72, 20.09], [0.0, 2.72, 20.09], [-2.72, 5.45, 20.09], [2.72, 8.17, 20.09], [1.39, 4.06, 21.42], [-1.39, 6.84, 21.42], [-4.06, 4.06, 21.42], [-1.39, 1.39, 21.42], [2.72, 2.74, 22.85], [2.73, 8.16, 22.74], [4.0, 4.08, 24.23], [-4.03, 6.87, 24.22], [-1.36, 4.08, 24.07], [1.38, 6.81, 24.08], [-0.02, 8.12, 25.4], [2.63, 5.46, 25.54], [-2.73, 8.18, 25.64], [-0.0, 2.79, 25.46], [-2.62, 5.47, 25.43], [-2.74, 2.74, 25.36], [1.29, 4.08, 26.84], [-1.28, 6.8, 26.78], [1.35, 9.53, 26.64], [-1.41, 1.48, 26.75], [-2.82, 2.88, 28.1], [1.47, 8.92, 51.02], [-1.25, 7.37, 51.02], [0.84, 1.36, 50.2], [3.57, 4.02, 50.2], [0.29, 10.06, 49.64], [-2.44, 6.22, 49.65], [-2.45, 3.47, 48.03], [0.28, 7.36, 48.03], [3.59, 6.78, 47.34], [0.87, 9.5, 47.34], [4.19, 4.64, 46.68], [-3.98, 6.19, 46.68], [1.47, 8.92, 45.12], [-1.26, 7.36, 45.12], [0.88, 1.33, 44.44], [3.61, 4.05, 44.44], [0.3, 10.08, 43.77], [-2.42, 6.19, 43.77], [-2.42, 3.47, 42.2], [0.3, 7.36, 42.2], [3.61, 6.78, 41.53], [0.88, 9.5, 41.53], [4.19, 4.63, 40.85], [-3.98, 6.2, 40.85], [1.47, 8.92, 39.29], [-1.26, 7.36, 39.29], [0.88, 1.33, 38.61], [3.61, 4.05, 38.61], [0.3, 10.08, 37.94], [-2.42, 6.19, 37.94], [-2.42, 3.47, 36.37], [0.3, 7.36, 36.37], [3.61, 6.78, 35.7], [0.88, 9.5, 35.7], [4.19, 4.63, 35.02], [-3.98, 6.2, 35.02], [1.47, 8.91, 33.46], [-1.25, 7.36, 33.45], [0.89, 1.33, 32.77], [3.6, 4.05, 32.78], [0.28, 10.08, 32.1], [-2.43, 6.2, 32.08], [-2.43, 3.5, 30.58], [0.27, 7.34, 30.53], [3.57, 6.77, 29.99], [0.85, 9.52, 29.97], [4.2, 4.62, 29.08], [-4.01, 6.23, 29.06], [1.47, 3.47, 51.02], [-1.25, 1.92, 51.02], [0.84, 6.81, 50.2], [-1.88, 4.02, 50.2], [0.29, 4.62, 49.64], [3.01, 6.22, 49.65], [3.0, 3.47, 48.03], [0.28, 1.91, 48.03], [-1.85, 6.78, 47.34], [0.87, 4.05, 47.34], [-1.26, 4.64, 46.68], [1.46, 6.19, 46.68], [1.47, 3.47, 45.12], [-1.26, 1.91, 45.12], [0.88, 6.78, 44.44], [-1.84, 4.05, 44.44], [0.3, 4.63, 43.77], [3.02, 6.19, 43.77], [3.02, 3.47, 42.2], [0.3, 1.91, 42.2], [-1.84, 6.78, 41.53], [0.88, 4.05, 41.53], [-1.26, 4.63, 40.85], [1.47, 6.2, 40.85], [1.47, 3.47, 39.29], [-1.26, 1.91, 39.29], [0.88, 6.78, 38.61], [-1.84, 4.05, 38.61], [0.3, 4.63, 37.94], [3.02, 6.19, 37.94], [3.02, 3.47, 36.37], [0.3, 1.91, 36.37], [-1.84, 6.78, 35.7], [0.88, 4.05, 35.7], [-1.26, 4.63, 35.02], [1.47, 6.2, 35.02], [1.47, 3.47, 33.45], [-1.25, 1.92, 33.47], [0.88, 6.77, 32.77], [-1.84, 4.06, 32.79], [0.29, 4.62, 32.07], [3.02, 6.2, 32.12], [3.03, 3.52, 30.48], [0.31, 1.88, 30.49], [-1.91, 6.75, 29.92], [0.84, 4.07, 29.89], [-1.31, 4.56, 29.12], [1.46, 6.3, 29.11]], "largest_force_eV_per_A": 0.053}, "notes_on_the_results": {"warnings": ["Cu₃NbS₄'s bare levels, and so the dipole, are those of its partly filled plane, and may be far from a real surface's. So may the line-up, where the crystals hardly bond.", "Alone, the slab of PtP₂ has states deep in its gap, as a face that isn't fully reconstructed does. Its bare levels, the dipole and the work may therefore be far from a real surface's, and so may the line-up where the crystals hardly bond.", "The joined cell has next to no gap in r²SCAN, so the offsets depend on how the states there are filled.", "Alone, the slab of Cu₃NbS₄ has rearranged, moving an atom of Cu by 3.9 Å. Its bare levels are that slab's, and the work is measured against it.", "The method joins the film to the table's slab again only where under 0.5 J/m² of work is left, so this joined cell is the search's own, and may not be the lowest. A lower one would have a higher work, and could have another line-up and dipole.", "The comparison with measurements had each search's own bare slabs and joined cell, so it doesn't test a work that is found this way.", "The comparison with measurements had no search of the whole zone, and took every spin–orbit shift from r²SCAN, so it doesn't test how the edges of PtP₂ are found here."]}, "run_times": ["structure search with the learned potential PET-MAD and D3 (160 atoms): 390 s on 16 vCPUs (AMD EPYC).", "r²SCAN+rVV10 potentials and edges of a bulk crystal in our DFT code, 2 runs (8 to 12 atoms): 4 to 8 s each on 16 vCPUs (AMD EPYC, Intel Xeon).", "HSE06 band edges of a bulk crystal in our DFT code, 2 runs (8 to 12 atoms): 7 to 28 s each on 16 vCPUs (AMD EPYC).", "r²SCAN+rVV10 relaxation of a slab in our DFT code, 3 runs (64 to 160 atoms): 43 to 554 s each on 16 vCPUs (AMD EPYC, Intel Xeon).", "r²SCAN+rVV10 single point of a slab in our DFT code, 3 runs (64 to 160 atoms): 63 to 363 s each on 16 vCPUs (AMD EPYC, Intel Xeon).", "r²SCAN+rVV10 single point of the table's slab in our DFT code (64 atoms): 85 s on 16 vCPUs (Intel Xeon).", "HSE06 band edges of Cu₃NbS₄, at listed points and over the zone, in our DFT code (8 atoms): 17 s on 16 vCPUs (AMD EPYC).", "HSE06 band edges of PtP₂, at listed points and over the zone, in our DFT code (12 atoms): 14 s on 16 vCPUs (AMD EPYC).", "HSE06 band edges of PtP₂ over the zone, without and with spin–orbit coupling, each started from r²SCAN, in our DFT code (12 atoms): 183 s on 16 vCPUs (Intel Xeon)."]}